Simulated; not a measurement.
{"title": "Diffusion of Pt through ZrSi₂, as an interstitial", "series": ["Guests in ZrSi₂, between the sites", "Pt in silicides, between the sites"], "method": "Plane-wave PAW DFT in our DFT code, in a neutral periodic cell of the ideal crystal, of fixed size, at 0 K, with no zero-point energy or spin–orbit coupling. The learned potential PET-MAD-S 1.6 proposed starting structures, and gives none of the values. r²SCAN relaxed them with quicker settings: a 2×2×2 k-mesh, a smearing of 0.2 eV, coarser grids, larger cores for a host's late metals, and plane waves that fade out around 390 eV. r²SCAN's energies are single points at those structures, on a 5×5×5 mesh (interpolated from a coarser one) with that cutoff at 570 eV and a search for lower electronic and magnetic states, and are extrapolated from a smearing of 0.1 eV to none. PBEsol, RPBE and optB86b-vdW gave single points on the coarse mesh, with spin only where r²SCAN has moments and with those structures stretched to each one's own lattice, and take r²SCAN's correction for the mesh.", "search": "The potential found 12 forms and tried 92 paths between them. r²SCAN then made 15 relaxations, screened the saddles that could matter by single points, and made 9 climbing-image elastic bands, from bent starts. No saddle's vibrations were calculated. The search lets the guest push out a host atom that stays near, but adds no other defect to the ideal crystal. This is diffusion through the perfect lattice, while in a real film grain boundaries are often much faster.", "definitions": "The migration barrier is the highest saddle of the lowest path found on which the guest can travel without end, over the defect's lowest form. The highest saddle over the guest's own element is the solution energy plus the barrier. The guest comes from face-centred cubic Pt. A relaxation volume is by how much the defect would swell the crystal at a fixed shape (which the bulk modulus also assumes), and directions are on the conventional cell's three axes.", "known_errors": "Interstitials' barriers in compounds haven't been checked against measurements. In tests, a final mesh 1.6 times as dense moved 9 barriers by 0.01 eV on average (0.4% of their size, and 0.03 eV at most), and 21 vacancies' formation energies by 0.03 eV on average (1.4% of their size, and 0.13 eV at most). Cells of twice the size moved 14 barriers by 0.09 eV on average (3.0% of their size, and 0.39 eV at most), and 12 vacancies' formation energies by 0.07 eV on average (2.3% of their size, and 0.29 eV at most). VASP in our DFT code's place moved 7 barriers by 0.01 eV on average (0.3% of their size, and 0.02 eV at most), and 4 vacancies' formation energies by 0.01 eV on average (0.3% of their size, and 0.02 eV at most). The search can miss a lower path or form. Of 53 routes that a test searched again, twice as hard and with other potentials, 4 ended with a saddle or a resting form over 0.1 eV lower, and 2 with one that much higher, by up to 23% of the barrier. ", "host": {"name": "ZrSi₂", "structure": "ZrSi₂ type (C49)", "space_group": "Cmcm (63)", "r²SCAN lattice constants, Å": [3.688, 14.868, 3.666], "r²SCAN bulk modulus, GPa": 133, "supercell": "120 sites, at least 13.93 Å from their images", "formation energy, eV per atom": {"r²SCAN": -0.66, "PBEsol": -0.76, "RPBE": -0.63, "optB86b-vdW": -0.67}, "r²SCAN mean Bader charges, e": {"Zr": 1.44, "Si": -0.72}, "r²SCAN chemical potentials, in eV from the pure elements'": {"Zr-rich (where Si vacancies cost nothing)": {"Zr": -0.4, "Si": -0.79}, "Si-rich": {"Zr": -1.99, "Si": 0.0}}}, "values": {"migration barrier, eV": {"r²SCAN": 2.6, "PBEsol": 2.54, "RPBE": 2.42, "optB86b-vdW": 2.51}, "solution energy, eV": {"r²SCAN": -0.71, "PBEsol": -0.45, "RPBE": -0.48, "optB86b-vdW": -0.36}, "highest saddle over the guest's own element, eV": {"r²SCAN": 1.89, "PBEsol": 2.09, "RPBE": 1.94, "optB86b-vdW": 2.15}, "directions": "That barrier is for travel within the (0 1 0) plane or any equivalent.", "migration barrier in all three dimensions (an upper bound), eV": {"r²SCAN": 5.19, "PBEsol": 5.12, "RPBE": 4.79, "optB86b-vdW": 5.02}, "agreement": "r²SCAN, PBEsol, RPBE and optB86b-vdW put the migration barrier from 2.42 to 2.60 eV, a spread of 7% of r²SCAN's value."}, "rates": {"about": "Each is log₁₀ of a rate in s⁻¹, as ν exp(−E/kT) with that functional's energy. ν is 4.2 THz, the frequency in a sine-shaped well of the limiting hop's r²SCAN height, length and mass. That leaves out the entropy and the number of equivalent hops, which can add two or more decades, and an error of 0.1 eV is 0.75 decades at 400 °C.", "one interstitial's passages over the highest saddle": {"100 °C": {"r²SCAN": -22.4, "PBEsol": -21.6, "RPBE": -20.0, "optB86b-vdW": -21.3}, "400 °C": {"r²SCAN": -6.8, "PBEsol": -6.4, "RPBE": -5.5, "optB86b-vdW": -6.2}, "800 °C": {"r²SCAN": 0.4, "PBEsol": 0.7, "RPBE": 1.3, "optB86b-vdW": 0.8}}}, "the lowest form, in r²SCAN": {"form": "The guest lies off the sites, 1.99 Å from the nearest.", "guest's nearest atoms' distances, Å": {"Si": [2.34, 2.34, 2.34, 2.34, 2.36], "Zr": [2.95, 3.0, 3.0, 3.0, 3.0]}, "guest's Bader charge, e": -2.7, "guest's Bader volume, Å³": 23.1, "guest's moment, μB": 0.0, "relaxation volume, Å³": 19.1, "atoms around the guest (x y z from it, Å)": "Si 0.00 0.79 2.20; Si 0.00 0.79 -2.20; Si 2.20 0.81 0.00; Si -2.20 0.81 0.00; Si 0.00 -2.36 0.00; Zr 0.00 2.95 0.00; Zr -1.88 -1.39 1.88; Zr -1.88 -1.39 -1.88; Zr 1.88 -1.39 1.88; Zr 1.88 -1.39 -1.88"}, "the highest saddle, in r²SCAN": {"on a hop in which": "an atom of Si moves 1.98 Å and an atom of Si moves 1.97 Å", "guest's nearest atoms' distances, Å": {"Si": [2.3, 2.31, 2.43, 2.59, 2.65], "Zr": [2.82, 2.82]}, "guest's Bader charge, e": -2.05, "guest's Bader volume, Å³": 21.8, "guest's moment, μB": 0.0, "relaxation volume, Å³": 19.9, "atoms around the guest (x y z from it, Å)": "Si -0.48 0.86 2.07; Si -2.06 -0.71 0.77; Si 1.73 -0.02 -1.70; Si -1.91 0.01 -1.76; Si 1.84 -0.06 1.91; Zr -0.16 -2.23 -1.72; Zr 1.74 2.22 0.18; Zr -2.03 2.20 0.16; Zr -0.13 -2.21 2.05; Si -0.14 2.91 -1.66; Si 1.69 -2.93 0.17"}, "path": {"about": "Energies here are r²SCAN's with the quicker settings, over form A, which is the lowest with the final ones. These hops can be repeated without end, and each round advances the guest by 3.69 Å along [1 0 0] on average.", "forms": {"A": {"energy, eV": 0.0, "form": "The guest lies off the sites, 1.99 Å from the nearest."}, "B": {"energy, eV": 1.79, "form": "The guest is on a site of Si, 0.14 Å from its centre. An atom of Si lies off the sites, 2.27 Å from the guest."}, "C": {"energy, eV": 1.79, "form": "The guest is on a site of Si, 0.14 Å from its centre. An atom of Si lies off the sites, 2.26 Å from the guest."}}, "hops": [{"from": "A", "to": "B", "in which": "the guest moves 1.91 Å and an atom of Si moves 1.84 Å", "top, eV": 2.43}, {"from": "B", "to": "C", "in which": "an atom of Si moves 1.98 Å and an atom of Si moves 1.97 Å", "top, eV": 2.6}, {"from": "C", "to": "B", "in which": "an atom of Si moves 1.98 Å and an atom of Si moves 1.97 Å", "top, eV": 2.6}, {"from": "B", "to": "A", "in which": "the guest moves 1.91 Å and an atom of Si moves 1.84 Å", "top, eV": 2.43}]}, "run_times": ["r²SCAN relaxation of the perfect supercell, in our DFT code (120 atoms): 83 s on 16 vCPUs (AMD EPYC).", "r²SCAN single points at the full cutoff, on the fine mesh with a search for lower electronic states, and on the coarse mesh, in our DFT code, 6 runs (120 to 121 atoms): 34 to 41 s each on one H100.", "single points in PBEsol, RPBE, optB86b-vdW, in our DFT code, 2 runs (120 to 121 atoms): 12 to 31 s each on one H100.", "relaxations of a reference crystal or molecule in each functional, in our DFT code, 8 runs (1 to 8 atoms): 11 to 342 s each on 8 vCPUs (AMD EPYC, Intel Xeon, Intel Xeon Platinum 8259CL).", "a search for forms and paths with the learned potential PET-MAD-S 1.6, which only proposes structures (121 atoms): 2,086 s on 8 vCPUs (AMD EPYC).", "a stretch of the search for the lowest path, which is many r²SCAN relaxations and elastic bands, in our DFT code (121 atoms): 246 s on one H100."]}